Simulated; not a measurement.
{"film": "amorphous In–Ga oxide (In:Ga = 1:2)", "defect": "an oxygen vacancy", "series": "Oxygen vacancies in amorphous In–Ga oxide (In:Ga = 1:2), from site to site", "method": "Plane-wave PAW DFT in our DFT code, at the one k-point (¼, ¼, ¼) and at the film's own fixed lattice. r²SCAN found the structures, with the middle of a smooth cutoff at 330 eV in the searches and then at 540 eV. HSE06, DD-PBE0 and HISS are single points at those structures, at 510 eV. DD-PBE0 has 1/ε∞ = 0.284 of exact exchange, by the film's calculated ε∞, and HISS is a double range-separated hybrid. An even number of electrons was relaxed without spin, and then tested for a lower magnetic state in r²SCAN, but in the hybrids only at saddles with a narrow gap. \"HSE06, relaxed\" is no single point, but has each structure converged again in HSE06. At each charge DFT relaxed starting structures about the site, and for a full shell that stayed there a learned potential proposed more. The lowest form at the site was taken, which needn't be the lowest in the cell. Where hops were searched, it then settled, step by step, into any lower minimum that it reaches with its electrons kept, either over less than 0.2 eV or, if that minimum is no hop away, by a way no higher than its lowest hop. Values are for the settled form unless they say otherwise. A vacancy lies at that O site of the perfect film which is left over when all O are matched to those by the least movement, so it can move while trapped electrons stay on some of the same metals. An ionised one often settles at another site, and its main level then includes that move. Annealing, which wasn't done, would let an ionised one find lower sites and the glass close up further about it, and so raise its levels. A hop moves an O or H by over 1.5 Å to another site, or changes what an H is bonded to. It keeps any trapped electrons at every minimum and saddle on its way, and in r²SCAN has a barrier back of at least 0.15 eV. Its barrier is r²SCAN's highest saddle over the start, with no zero-point energy or correction for images. Where it has several, those within 0.1 eV of that one were tested too, and some lower ones, as where its prefactor is large. Its rate adds the waiting time over any of them that lengthens the wait by a quarter or more in some method. An untested one may still be the slowest. A rate is along that one way, and counts no time in any minimum but the start. A hop's end may fall further. A single hop may be undone, so these aren't the activation energies of diffusion. Climbing-image nudged elastic bands (NEBs) ran towards the likeliest neighbouring minima. A saddle was sought at each hump, and any that converged was relaxed down both sides, until saddles, or NEBs with no hump, joined the two ends, or a few rounds had run. The lowest hops found are given, with each sort of end in turn. Rates are from harmonic transition-state theory with quantum modes and no thermal expansion, times Skodje and Truhlar's tunnelling factor for a parabolic barrier. A prefactor is one saddle's rate divided by exp(−barrier/kT), so it includes the zero-point energy, which the barrier leaves out. Every method's rate has r²SCAN's prefactor, in which any other mode within 15 cm⁻¹ of zero counts as 15. The modes are the whole cell's, at the lower cutoff. Structures and charges are r²SCAN's. In, Ga and Zn count as bonded to O within 2.65, 2.35 and 2.5 Å, and to H within 2.45, 2.2 and 2.25. A bond to O is broken or made if it passes that by 0.15 Å on both sides. Coordinates are in Å from the O, the vacant site, the H or the middle of two H.", "film's_making": "The film is modelled by 8 cubic, periodic and stoichiometric cells of 180 atoms, with no surface and no hydrogen of their own. A learned potential cooled each from a melt, at 10 K/ps from 1,900 to 700 K, at no pressure. r²SCAN relaxed the cells to zero pressure, though a cube keeps a shear stress of about 1 GPa, and aged them: it put a vacancy (neutral, and +2) or a proton at each O, or a hydride beside each metal atom, relaxed, undid that and relaxed again, and kept any form that was over 0.04 eV lower with no O–O or metal–metal bond. A wider search can still find lower ones. A sputtered or ALD film isn't made so, and its structure may differ.", "known_errors": "At 34 sites r²SCAN's search was repeated with twice the effort and another seed. Of their 50 lowest barriers, 37 stayed within 0.05 eV. The rest moved by a median of 24%, and three several-fold, mostly as the defect began in another form. At the full cutoff and with opposite finite differences, 12 hops' r²SCAN prefactors moved by 0.08 of a decade (root mean square; 20%), but the harmonic approximation itself wasn't tested. Converged again in cells eight times as large, in r²SCAN at the lower cutoff, 61 barriers moved by 0.10 eV (root mean square; 12% of their mean), and most where the defect rearranges the film widely. Nine more had saddles whose filled level lay over r²SCAN's conduction edge or within 0.3 eV of it, and at least four of those ionised. Even with their electrons kept at the defect, the nine fell by 25% on average (17% in HSE06 at those structures), and two by over 75%. At the same structures, 31 r²SCAN barriers differed in VASP by 0.05 eV (root mean square; 6%). Against the RPA at the same structures, 36 barriers of defects with H were on average 12% lower in r²SCAN, and 7 to 8% in HSE06 and DD-PBE0, while HISS's scattered by 12%. For 24 of bare vacancies, the root mean square difference was 5% in HSE06 and DD-PBE0, 10% in r²SCAN and 14% in HISS. ", "lab_check": "We found no measured barrier or rate that is known to be this defect's, so these values are unchecked. Models of films' anneals and transistors' drift that were built on like calculations have missed their tests against measurements.", "cell": {"atoms": "In24 Ga48 O108", "side_Å": 13.11, "film's_density_g/cm³": 5.82}, "site": "cell 7, site 105 (Ga3), an O that was chosen at random, apart from its cell's others", "charges": [{"charge": "+2", "start": {"vacant_O_site_in_the_perfect_film,_which_isn't_the_chosen_one": {"its_metals_(and_how_many_O_each_has)": "Ga at 1.83 Å (4 O), Ga at 1.90 Å (5 O), In at 2.16 Å (6 O)", "Bader_charge_e": -1.31, "electron's_potential_energy_over_the_mean_at_O_eV": 0.38}}, "search": "20 relaxations at neighbouring places, 70 NEBs and 76 saddles, after pooling with another search in this cell", "hops": [{"hop": "the vacancy moves", "saddles_on_the_way": 1, "at_the_highest": "a rearrangement on the way", "film's_change": {"furthest_move": "O by 1.51 Å", "move_over_0.5_Å": "10 O, 2 In and 2 Ga", "bonds_broken": "6 In–O and 4 Ga–O", "bonds_made": "2 In–O and 3 Ga–O"}, "saddle": {"its_unstable_mode_moves_most": "O", "moving_O's_metals": "Ga at 1.77 Å (4 O), Ga at 1.78 Å (4 O)", "atoms_within_3.5_Å_of_the_moving_O_xyz": "O 0.00 0.00 0.00; Ga -1.38 -0.39 1.03; Ga 1.74 -0.05 -0.37; Ga 0.83 2.50 0.83; O 2.17 1.72 -0.56; O 1.73 -1.03 -2.02; O -0.84 -0.08 2.77; O 1.58 1.33 2.06; O -1.71 -2.23 1.09; O -1.18 -1.02 -2.61; O -2.94 0.49 0.62; O -0.02 3.16 -0.63; Ga 0.25 -2.04 -2.64; O 3.12 -1.24 0.33", "imaginary_wavenumber_cm⁻¹": 102}, "end": {"metals_about_the_emptied_site": "Ga3"}, "end_over_the_start_eV": {"r²SCAN": 0.52, "HSE06": 0.41, "DD-PBE0": 0.38, "HISS": 0.26, "HSE06, relaxed": 0.4}, "barrier_eV": {"r²SCAN": 0.73, "HSE06": 0.66, "DD-PBE0": 0.65, "HISS": 0.59, "HSE06, relaxed": 0.65}, "barrier's_range_across_methods": {"eV": 0.15, "percent_of_their_mean": 22}, "zero-point_change_eV": 0.01, "rates": {"100 °C": {"prefactor_THz": 19.0, "log10_of_the_rate_per_second": {"r²SCAN": 3.4, "HSE06": 4.3, "DD-PBE0": 4.5, "HISS": 5.3, "HSE06, relaxed": 4.5}, "range_in_decades": 2.0}, "250 °C": {"prefactor_THz": 23.0, "log10_of_the_rate_per_second": {"r²SCAN": 6.3, "HSE06": 7.0, "DD-PBE0": 7.1, "HISS": 7.7, "HSE06, relaxed": 7.1}, "range_in_decades": 1.4}, "400 °C": {"prefactor_THz": 25.0, "log10_of_the_rate_per_second": {"r²SCAN": 7.9, "HSE06": 8.4, "DD-PBE0": 8.5, "HISS": 9.0, "HSE06, relaxed": 8.5}, "range_in_decades": 1.1}}}, {"hop": "the vacancy moves", "saddles_on_the_way": 5, "film's_change": {"furthest_move": "O by 1.65 Å", "move_over_0.5_Å": "6 O, 2 In and 1 Ga", "bonds_broken": "6 In–O and 2 Ga–O", "bonds_made": "1 In–O and 1 Ga–O"}, "saddle": {"its_unstable_mode_moves_most": "O", "moving_O's_metals": "Ga at 1.78 Å (4 O), In at 2.10 Å (6 O)", "atoms_within_3.5_Å_of_the_moving_O_xyz": "O 0.00 0.00 0.00; Ga 1.36 0.35 1.09; In -2.06 0.16 -0.38; Ga -0.58 -2.25 1.23; O 2.69 -0.19 -0.31; O -2.22 -1.52 0.87; O 0.58 1.31 2.55; O -2.28 1.26 1.58; O 1.07 -2.93 0.47; O -2.08 2.17 -1.01; In -0.23 3.07 -1.04; Ga 2.57 -2.06 -0.18; Ga -0.88 2.31 2.19; Ga 2.68 1.09 -1.70; O 2.38 -0.61 2.29; O -2.39 -0.62 -2.34; O 0.05 -1.89 2.91", "imaginary_wavenumber_cm⁻¹": 168}, "end": {"metals_about_the_emptied_site": "InGa2"}, "end_over_the_start_eV": {"r²SCAN": 0.61, "HSE06": 0.53, "DD-PBE0": 0.52, "HISS": 0.48, "HSE06, relaxed": 0.51}, "barrier_eV": {"r²SCAN": 0.87, "HSE06": 0.81, "DD-PBE0": 0.81, "HISS": 0.76, "HSE06, relaxed": 0.79}, "barrier's_range_across_methods": {"eV": 0.11, "percent_of_their_mean": 14}, "zero-point_change_eV": 0.02, "rates": {"100 °C": {"prefactor_THz": 5.3, "log10_of_the_rate_per_second": {"r²SCAN": 0.9, "HSE06": 1.8, "DD-PBE0": 1.8, "HISS": 2.5, "HSE06, relaxed": 2.0}, "range_in_decades": 1.5}, "250 °C": {"prefactor_THz": 6.1, "log10_of_the_rate_per_second": {"r²SCAN": 4.4, "HSE06": 5.0, "DD-PBE0": 5.0, "HISS": 5.5, "HSE06, relaxed": 5.1}, "range_in_decades": 1.1}, "400 °C": {"prefactor_THz": 6.4, "log10_of_the_rate_per_second": {"r²SCAN": 6.3, "HSE06": 6.8, "DD-PBE0": 6.8, "HISS": 7.1, "HSE06, relaxed": 6.9}, "range_in_decades": 0.8}}}, {"hop": "the vacancy moves", "saddles_on_the_way": 5, "film's_change": {"furthest_move": "O by 2.99 Å", "move_over_0.5_Å": "9 O and 2 Ga", "bonds_broken": "5 In–O and 4 Ga–O", "bonds_made": "2 In–O and 5 Ga–O"}, "saddle": {"its_unstable_mode_moves_most": "O", "moving_O's_metals": "In at 1.96 Å (4 O), In at 2.00 Å (5 O)", "atoms_within_3.5_Å_of_the_moving_O_xyz": "O 0.00 0.00 0.00; In -1.32 -0.83 1.19; In -0.02 0.05 -2.00; O 1.90 -0.94 -1.54; O -2.21 0.77 -1.63; O -1.07 0.66 2.59; O 2.50 1.09 0.94; Ga 1.87 -2.36 -0.41; Ga 3.05 0.25 -0.64; O 2.23 -1.96 1.33; O 0.11 2.12 -2.48; In -1.53 2.72 -1.08; Ga -1.24 2.41 2.18; O -1.04 -2.76 1.85; O -3.33 -0.56 0.89", "imaginary_wavenumber_cm⁻¹": 115}, "end": {"metals_about_the_emptied_site": "In3Ga"}, "end_over_the_start_eV": {"r²SCAN": 0.08, "HSE06": -0.02, "DD-PBE0": -0.02, "HISS": -0.09, "HSE06, relaxed": -0.09}, "barrier_eV": {"r²SCAN": 1.74, "HSE06": 1.65, "DD-PBE0": 1.64, "HISS": 1.54, "HSE06, relaxed": 1.65}, "barrier's_range_across_methods": {"eV": 0.19, "percent_of_their_mean": 12}, "zero-point_change_eV": 0.03, "other_saddles_that_slow_it": [{"over_r²SCAN's_highest_eV": {"r²SCAN": -0.18, "HSE06": -0.07, "DD-PBE0": -0.06, "HISS": -0.01}, "imaginary_wavenumber_cm⁻¹": 114, "zero-point_change_eV": 0.0, "prefactor_THz": {"100 °C": 60.0, "250 °C": 71.0, "400 °C": 76.0}}], "rates": {"100 °C": {"prefactor_THz": 39.0, "log10_of_the_rate_per_second": {"r²SCAN": -9.9, "HSE06": -8.8, "DD-PBE0": -8.6, "HISS": -7.4, "HSE06, relaxed": -8.7}, "range_in_decades": 2.4}, "250 °C": {"prefactor_THz": 54.0, "log10_of_the_rate_per_second": {"r²SCAN": -3.0, "HSE06": -2.3, "DD-PBE0": -2.2, "HISS": -1.4, "HSE06, relaxed": -2.2}, "range_in_decades": 1.6}, "400 °C": {"prefactor_THz": 62.0, "log10_of_the_rate_per_second": {"r²SCAN": 0.8, "HSE06": 1.3, "DD-PBE0": 1.4, "HISS": 2.0, "HSE06, relaxed": 1.3}, "range_in_decades": 1.2}}, "notes": ["Its rates count the other saddle given too, while the barrier and the prefactor beside them are those of r²SCAN's highest alone. A height over it is from single points at both saddles, as the search left them, with spin tested only at a narrow gap. Relaxed HSE06 takes HSE06's."]}]}, {"charge": "0", "start": {"vacant_O_site_in_the_perfect_film": {"its_metals_(and_how_many_O_each_has)": "Ga at 1.86 Å (5 O), Ga at 1.87 Å (4 O), Ga at 2.06 Å (5 O)", "Bader_charge_e": -1.33, "electron's_potential_energy_over_the_mean_at_O_eV": 0.11}, "trapped_electrons": {"of_the_highest_filled_level": "Ga with 3 O has 20% (and gains 0.65 e), Ga with 3 O has 19% (and gains 0.59 e)", "closest_of_those_metals": "Ga–Ga at 2.63 Å, against 3.53 in the perfect film"}}, "search": "15 relaxations at neighbouring places, 13 NEBs and 16 saddles", "ionising": "It can give electrons to the conduction band. In r²SCAN the lowest such way found has its top 0.78 eV over the start. That is only an upper bound, and has no rate, since the band lies well over its true edge at this k-point.", "hops": "None with a converged saddle and its electrons trapped all the way was found within about 3.5 eV, which doesn't show that there is none."}], "note_on_the_runs": "A run of rough relaxations has up to four, with the time of all and the steps of the longest.", "run_times": ["rough r²SCAN relaxations of a search, in our DFT code, 11 runs (179 atoms): 309 to 3,963 s each on 4 vCPUs (AMD EPYC, Intel Xeon).", "rough r²SCAN bands, with their saddles and descents, in our DFT code, 58 runs (179 atoms): 193 to 5,792 s each on 4 vCPUs (AMD EPYC, Intel Xeon).", "a rough r²SCAN saddle and its descents, in our DFT code, 2 runs (179 atoms): 387 to 563 s each on 4 vCPUs (AMD EPYC 9755, Intel Xeon).", "rough r²SCAN bands, with their saddles and descents, in our DFT code, 25 runs (179 atoms): 79 to 1,026 s each on 8 vCPUs (AMD EPYC, AMD EPYC 9755, Intel Xeon).", "r²SCAN saddle search and single point, in our DFT code, 4 runs (179 atoms): 307 to 1,601 s each on 8 vCPUs (AMD EPYC, AMD EPYC 9755, Intel Xeon).", "single points in HSE06, DD-PBE0, HISS, with the search for lower states, in our DFT code, 6 runs (179 atoms): 39 to 53 s each on one H100.", "HSE06 saddle search and single point, in our DFT code, 3 runs (179 atoms): 32 to 46 s each on one H100.", "r²SCAN relaxation and single point, in our DFT code, 3 runs (179 atoms): 166 to 373 s each on 8 vCPUs (AMD EPYC, AMD EPYC 9755).", "HSE06 relaxation and single point, in our DFT code, 3 runs (179 atoms): 23 to 28 s each on one H100.", "the whole cell's rough r²SCAN force constants, by finite differences, in our DFT code, 5 runs (179 atoms): 217 to 255 s each on one H100.", "single points in r²SCAN, HSE06, DD-PBE0, HISS, with the search for lower states, in our DFT code, 2 runs (179 atoms): 46 to 63 s each on one H100."]}